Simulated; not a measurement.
{"formula": "Ra2InSbO6", "space_group": "Fm-3m", "property": "Bader charges", "method": {"name": "r²SCAN, with Bader's analysis of the density", "program": "our DFT code", "known_error": "In our tests on over 100 crystals, our DFT code's and VASP's mean charges of an element differed by 0.01 e in the median, and by about 0.3 e at most, in perchlorates, where our DFT code's match a calculation with all the electrons."}, "notes": ["A Bader charge is not an oxidation state: in a salt it's usually smaller, and in an alloy it also counts how the atoms share the space.", "Our own script averages the atoms' charges, and gives any maximum of the density on a bond between two like atoms of a non-metal or metalloid to those atoms.", "The values leave out spin–orbit coupling.", "The remaining notes are on the crystal's structure and ground state.", "Nearly all the compounds of Ra from which the hull is built are copies of like elements' compounds, so a missing competing phase is likelier than usual.", "The gap of an oxide of Zn, Cd, In or tetravalent Sn in r²SCAN is often half the real one."], "values": {"mean_charges_e": {"Ra": 1.62, "In": 2.01, "Sb": 3.02, "O": -1.38}, "mean_basin_volumes_Å3": {"Ra": 24.2, "In": 11.3, "Sb": 8.9, "O": 13.2}}, "structure": {"cell": {"a": 8.392}, "sites": [["Ra", "8c", 0.25, 0.25, 0.25], ["In", "4a", 0, 0, 0], ["Sb", "4b", 0.5, 0.5, 0.5], ["O", "24e", 0.2607, 0, 0]], "relaxed_in": "r²SCAN", "starting_structure": "a guess, made by putting other elements into another crystal's structure, with its cell estimated from like compounds, by learned potentials and a fit to DFT's volumes"}, "ground_state": {"method": "r²SCAN", "program": "our DFT code", "energy_above_hull_meV_per_atom": 0, "magnetic_order": "none"}, "run_times": {"this_property": ["Our DFT code, r²SCAN single point with Bader charges (10 atoms, 7×7×7 k-mesh): 16 s on 4 vCPUs (Intel Xeon)."]}}